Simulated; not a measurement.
{"formula": "FrTlF3", "space_group": "Fm-3m", "property": "electric field gradients and quadrupole couplings", "method": {"name": "r²SCAN", "program": "dft", "known_error": "In our tests on 74 crystals, 83 quadrupole couplings of various elements lay typically 10% from the measured ones, and within 25% four times in five, though small ones can be far off."}, "notes": ["The gradients are for atoms at rest. Vzz is the tensor's principal value of largest size. A site's number counts its element's sites in the structure's order.", "Spin–orbit coupling is left out, which can move the gradients at and beside Tl. In our tests it moved some heavy elements' by next to nothing, and Bi's in Bi₂Se₃ by over half.", "The remaining notes are on the crystal's structure and ground state.", "Nearly all the compounds of Fr from which the hull is built are copies of like elements' compounds, so a missing competing phase is likelier than usual.", "The gap of a halide in r²SCAN is typically 25 to 35% too narrow, by our tests."], "values": {"sites": {"Fr": {"Vzz_1e21_V_per_m2": 0.0}, "Tl1": {"Vzz_1e21_V_per_m2": 0.0}, "Tl2": {"Vzz_1e21_V_per_m2": 0.0}, "F": {"Vzz_1e21_V_per_m2": 9.6, "asymmetry": 0.0, "Vzz_axis": "along ⟨100⟩ (towards a neighbouring Tl)"}}}, "structure": {"cell": {"a": 9.632}, "sites": [["Fr", "8c", 0.25, 0.25, 0.25], ["Tl", "4a", 0, 0, 0], ["Tl", "4b", 0.5, 0.5, 0.5], ["F", "24e", 0.2259, 0, 0]], "relaxed_in": "r²SCAN", "starting_structure": "a guess, made by putting other elements into another crystal's structure, with its cell estimated from like compounds, by learned potentials and a fit to DFT's volumes"}, "ground_state": {"method": "r²SCAN", "program": "dft", "energy_above_hull_meV_per_atom": 0, "magnetic_order": "none"}, "notes_on_the_results": {"notes": ["Among the atoms of F, Vzz lies along 3 different directions.", "By Löwdin's projections, F's p orbital along the axis of Vzz holds 1.77 electrons, and the two across it 1.95 each on average. These counts move charge from anions to cations, so they compare only between sites with like neighbours, and to about 0.03 electron. In our tests an imbalance of under 0.2 electron followed the gradient poorly."]}, "run_times": {"this_property": ["r²SCAN single point with electric field gradients (10 atoms, 6×6×6 k-mesh): 10 s on 4 vCPUs (Intel Xeon).", "r²SCAN single point (10 atoms, 6×6×6 k-mesh): 12 s on 4 vCPUs (Intel Xeon).", "Together these used 88 vCPU-seconds."]}}